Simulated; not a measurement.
{"property": "segregation of a dopant, solute or vacancy to a planar fault", "host": "Ge", "host_structure": "diamond-cubic", "fault": "intrinsic stacking fault on (1 1 1)", "guest": "interstitial Ni, neutral", "series": ["Interstitials at the intrinsic stacking fault on (1 1 1) in diamond-cubic Ge"], "definition": "A segregation energy is that of the cell with the guest at a site, less that with it at the reference, 11.5 Å from the fault's middle. A negative one means that the fault binds the guest. The record is for this charge alone, which needn't be the stable one.", "method": "r²SCAN in VASP 6.6.1, with plane waves and PAW, in a fixed periodic cell of 192 sites, in which the faults lie 26 Å apart and the guest 13.9 Å from its images. The learned potential PET-MAD, which knows no charge, relaxed 16 starts, in the empty spheres and bonds near the fault and far from it. r²SCAN relaxed every atom from 9 starts, among them the potential's lowest forms, shaken and without symmetry. It took the PAW files Ge and Ni, and our own optimiser moved the atoms. Any Bader charges are critic2's, on VASP's grid, and any moments are within the PAW spheres. The plane waves had a cutoff of 350 eV, with Gaussian smearing of 0.01 eV, and energies are taken to zero width. The k-mesh was 2×2×1, shifted off Γ. Each final structure was run with and without spin, unless it had closed shells and a gap of over 0.4 eV, and the lower state kept. HSE06 and PBEsol repeated the main sites as single points on r²SCAN's structures, at 350 and 350 eV. The structures were scaled by 1.004 for PBEsol, which brings the pure host to that functional's own volume. HSE06 began from r²SCAN's spin, at the one k-point (¼, ¼, ¼) and with a coarser grid for the orbitals, and its energies add r²SCAN's change from those to its own mesh and grid. There is no spin–orbit coupling, and no vibration or temperature. Neighbours are listed out to 3.00 Å, or to 1.22 times the nearest one's distance if that is more. The clean fault's and the perfect crystal's values are from smaller cells, with their own meshes and cutoffs.", "known_errors": "No segregation energy has been checked against a measurement. Wider or longer cells moved ten guests' energies by 0.003 eV (3%) on average, and at most by 0.019. A search with about three times the starts, and harder shakes, changed one of 32 cases drawn at random by over 0.01 eV: an interstitial H, by 0.08. None of those guests had a lone pair. Any checks and tests that are quoted were made in another program, our DFT code, on like cells. On 33 cases in semiconductors, the two programs' segregation energies differed on average by 0.005 eV (2%) in r²SCAN and 0.004 (2%) in HSE06, and at most by 0.04 of 1.5 eV.", "segregation_energy_on_the_lowest_site_found_in_the_fault's_own_layers_eV": {"r2SCAN": -0.224, "HSE06": -0.188, "PBEsol": -0.203}, "agreement": "The methods agree on the sign. They span 0.036, or 18% of their mean size.", "sites": [{"height_ang": 0.0, "segregation_energy_eV": {"r2SCAN": -0.224, "HSE06": -0.188, "PBEsol": -0.203}, "r2SCAN": {"neighbours_ang": "1 Ge at 2.402, 5 Ge at 2.409", "bader_charge_e": -0.1, "gap_on_a_mesh_that_misses_the_band_edges_eV": 0.67}}, {"height_ang": -1.65, "segregation_energy_eV": {"r2SCAN": -0.167}, "r2SCAN": {"neighbours_ang": "2 Ge at 2.327, 2 Ge at 2.422, 2 Ge at 2.429", "bader_charge_e": -0.1, "gap_on_a_mesh_that_misses_the_band_edges_eV": 0.7}}, {"height_ang": 1.68, "segregation_energy_eV": {"r2SCAN": 0.662}, "r2SCAN": {"neighbours_ang": "1 Ge at 2.495, 1 Ge at 2.509, 1 Ge at 2.616, 1 Ge at 2.627, 1 Ge at 2.637, 1 Ge at 2.647", "bader_charge_e": 0.1, "gap_on_a_mesh_that_misses_the_band_edges_eV": 0.63}}, {"height_ang": 3.28, "segregation_energy_eV": {"r2SCAN": -0.098}, "r2SCAN": {"neighbours_ang": "1 Ge at 2.400, 5 Ge at 2.409", "bader_charge_e": -0.1, "gap_on_a_mesh_that_misses_the_band_edges_eV": 0.7}}, {"height_ang": -11.49, "role": "the reference", "stands_at_eV": 0.0, "r2SCAN": {"neighbours_ang": "3 Ge at 2.405, 2 Ge at 2.409, 1 Ge at 2.413", "bader_charge_e": -0.1, "gap_on_a_mesh_that_misses_the_band_edges_eV": 0.82}}, {"height_ang": -13.13, "segregation_energy_eV": {"r2SCAN": 0.002}, "r2SCAN": {"neighbours_ang": "6 Ge at 2.407", "bader_charge_e": -0.1, "gap_on_a_mesh_that_misses_the_band_edges_eV": 0.79}}], "relaxation_volume_at_the_reference_from_the_cell's_pressure_r2SCAN_ang3": 7.3, "clean_fault_r2SCAN": {"energy_mJ_per_m2": 77.3, "expansion_along_the_normal_ang": 0.038, "volume_for_each_site_ang3": 22.94}, "perfect_crystal_r2SCAN": {"space_group": "Fd-3m (227)", "unstrained_cell_to_which_the_indices_refer": {"a_ang": 5.68, "b_ang": 5.68, "c_ang": 5.68, "alpha": 90.0, "beta": 90.0, "gamma": 90.0}, "bulk_modulus_at_fixed_shape_and_sites_GPa": 73, "unstrained_gap_on_its_own_denser_mesh_eV": 0.37}, "structures_r2SCAN": {"about": "The atoms are those nearest the guest, in Å from it, with z along the fault's normal.", "cell_ang": [[12.049, -6.957, 0.0], [0.0, 13.913, 0.0], [0.0, 0.0, 26.272]], "at_a_height_of_0.0_ang": ["Ni 0.000 0.000 0.000", "Ge 2.043 1.179 -0.452", "Ge -0.007 2.365 0.449", "Ge 2.045 -1.189 0.449", "Ge -2.049 -1.182 0.449", "Ge 0.000 -2.369 -0.450", "Ge -2.052 1.184 -0.450", "Ge 2.017 -1.169 2.912", "Ge -0.003 2.331 2.912", "Ge 2.017 1.164 -2.915", "Ge -0.003 -2.335 -2.913", "Ge -2.023 -1.168 2.912", "Ge -2.024 1.164 -2.913", "Ge 2.000 1.154 3.721", "Ge -0.004 2.309 -3.723", "Ge 1.999 -1.159 -3.723", "Ge -2.005 1.154 3.722", "Ge -0.002 -2.314 3.722", "Ge -2.006 -1.159 -3.723"], "at_the_reference": ["Ni 0.000 0.000 0.000", "Ge -1.008 -1.780 1.261", "Ge -1.041 -1.762 -1.264", "Ge -1.039 0.608 2.084", "Ge 1.042 -0.596 -2.088", "Ge 1.042 1.771 1.258", "Ge 1.010 1.789 -1.265", "Ge 2.998 -1.725 1.223", "Ge -2.995 1.735 -1.229", "Ge 1.014 -2.913 2.062", "Ge -3.031 1.756 1.233", "Ge 3.034 -1.744 -1.239", "Ge -3.033 -0.578 -2.066", "Ge 3.035 0.589 2.061", "Ge -1.010 2.923 -2.067"]}, "run_times": ["r²SCAN relaxation of the perfect crystal, in VASP (2 atoms): 169 s on 16 vCPUs (AMD EPYC).", "r²SCAN relaxation of a fault, with single points of it and of the perfect crystal, in VASP (16 atoms): 243 s on 32 vCPUs (AMD EPYC).", "a search of a guest's sites and forms on the learned potential PET-MAD (192 atoms): 151 s on 16 vCPUs (AMD EPYC).", "r²SCAN runs of the wide cell without a guest, in VASP, 2 runs (192 atoms): 547 to 1,916 s each on 32 vCPUs (AMD EPYC, Intel Xeon).", "r²SCAN relaxation and single point of a guest at one site, in VASP, 9 runs (193 atoms): 2,131 to 6,490 s each on 32 vCPUs (AMD EPYC, Intel Xeon).", "HSE06 single points on r²SCAN's structures, in VASP, 2 runs (193 atoms): 2,915 to 5,965 s each on 32 vCPUs (AMD EPYC).", "PBEsol search for the perfect crystal's volume, in VASP (2 atoms): 15 s on 16 vCPUs (AMD EPYC).", "PBEsol single points on r²SCAN's structures, in VASP, 2 runs (193 atoms): 461 to 1,246 s each on 32 vCPUs (AMD EPYC, Intel Xeon)."]}